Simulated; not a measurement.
{"reaction": "MoCp2 + Si(OH)2(OSiH3)2 → MoH(OSi(OH)(OSiH3)2)Cp2", "site": "Si(OH)2(OSiH3)2 stands for a geminal silanol. The surface is silica.", "fragment": "MoCp2 is a fragment of the precursor MoH2Cp2, and the cost of making it is left out.", "what": "Oxidative addition. It breaks H–O, and makes Mo–H and Mo–O.", "abbreviations": {"Cp": "cyclopentadienyl, C5H5"}, "about": "In area-selective deposition, unwanted growth often starts at a few sites or flaws of the surface that should stay bare. This is one first reaction at such a site, of a precursor, a fragment of one, an inhibitor, a co-reactant or a by-product. The second reactant is a small molecule that stands for one site of a surface, and its other groups only cap the bonds that would go on into the solid. It's free in the gas, so it lacks the solid's stiffness, crowding and neighbouring sites, and a cap that bends round and binds can set a value or a trend. Each molecule is taken as a monomer, though some dimerise, as many of Al's do. The entropies and rates are those of two free molecules, so they don't give a chance of sticking to a surface. The reaction was listed by rule, so the same pair may react faster in another way, and its molecules may never have been made. A complex may be held by a cap, and needn't be the lowest. Formulas show which atoms were joined at the start, and no multiple bonds.", "method": {"program": "PySCF 2.15.1, in Gaussian basis sets with density fitting. Elements beyond Kr have scalar-relativistic core potentials, and lighter ones no relativity.", "search": "The learned potential OrbMol-v2 searched each molecule's shapes, conformers and spins. It sought the path from random guesses with the bonds half made, and by drawing the free molecules together, and followed each saddle down on both sides. Isomers of one complex are taken to interconvert freely.", "structures": "The lowest few forms of each molecule and the lowest path's saddles were relaxed in ωB97X-D3(BJ), in def2-TZVP with def2-SVP on C and H. So were that path's intermediates, and the reactants' complex and the deepest one where the potential binds them by over 34 kJ/mol, in one whole spin. That functional also gave the harmonic vibrations (by finite differences), the dipoles, the Mayer bond orders and the Hirshfeld charges, whose free atoms are spherical, spin-restricted Hartree–Fock ones.", "energies": "Single points on those structures in def2-TZVPD, with no counterpoise correction. ωB97M-V is the main method, and each molecule has the spin that is lowest in it. Open shells are unrestricted, and so is a singlet saddle, pair's complex or molecule with a partly filled d shell, where ωB97X-D3(BJ) finds that lower. Those states were tested for stability only in that functional, from which the others start. The d⁰ molecules of Cr, Ru and Os were tested too, unless a doubt says otherwise, but are taken as open shells only where all four functionals prefer that by 8 kJ/mol or more, since exact exchange favours it. Other singlet molecules are restricted and untested. r²SCAN has no exact exchange, and usually puts barriers too low. Spin–orbit coupling is left out, but for the levels of free O, OH and halogen atoms, which are from separate first-order PBE0 runs in our DFT code.", "thermal_terms": "Ideal gases at 1 bar, of rigid rotors with unscaled harmonic vibrations, each in one conformer. The entropy of modes under about 100 cm⁻¹ is damped by Grimme's formula. All the methods share these terms.", "rates": "Transition-state theory from the free reactants over each saddle, with Eckart's tunnelling. That is in series with their meeting, as hard spheres 5 Å across, and with the products' parting, by detailed balance with such a meeting (or for a single product, with its falling apart at kT/h). They're forward rates, in the limit of high pressure, with any complex in a steady state. An error of 10 kJ/mol changes one eightfold at 300 °C. The shared entropies' error can be tenfold too, and isn't in the spread."}, "known_errors": ["Against measurements on small molecules, ωB97M-V missed three of our five marks. Its reaction enthalpies are off by 7 kJ/mol on average (8%) in 27 cases with no transition metal, which passed, and by 20 (24%) in 14 with one, which missed. Its 16 rates of abstraction are off threefold on average, which passed. Its 12 other rates are off twentyfold, and their changes between like cases by 106%, which missed. The worst are its only two of transition metals: Ti(NMe2)4 with NH3 is ten million times too slow, for no known reason, and Fe(CO)4 with H2, which changes spin, 20,000 times too fast. Its 20 activation energies are off by 7 kJ/mol (42%), which missed. In that order CCSD(T), which lacks that Ti case, is off by 6%, 16%, elevenfold, eightfold and 21%. Four more cases have no calculated rate. Nearly all the rates are of silanes and germanes, and none is of Mo, W, Ru, Rh or Ir, nor of an exchange between centres, a silylation, an addition to an oxo or a transfer of O.", "In 47 random cases with a rate, most of them small, a separate search from other random starts gave one over ten times higher in 1 (2%), by 300,000 times, and over ten times lower in 2.", "DFT refines only the potential's lowest saddle for a stage, unless that fails. ", "No site's model was checked against a measurement on a surface. So a small difference between two sites may be chance."], "molecules": {"MoCp2": {"spin": "triplet", "other_spins_over_it_kJ_mol": {"singlet, as one determinant that mixes spins (⟨S²⟩ is 0.99 in ωB97M-V), so the pure spin's gap can be twice this": {"ωB97M-V": 22.6, "PW6B95-D3(BJ)": 20.4, "PBE0-D3(BJ)": 22.7, "r²SCAN-D4": 25.3}}, "charges_e": ["Mo +0.36"], "dipole_D": 0.05, "symmetry_number": 10}, "Si(OH)2(OSiH3)2": {"spin": "singlet", "reacting_bonds": ["H–O 0.96 Å, order 0.93"], "dipole_D": 1.16, "symmetry_number": 1}, "MoH(OSi(OH)(OSiH3)2)Cp2": {"spin": "singlet", "reacting_bonds": ["Mo–H 1.66 Å, order 0.82", "Mo–O 2.07 Å, order 0.58"], "charges_e": ["Mo +0.51"], "dipole_D": 4.56, "symmetry_number": 1}}, "the_parted_bond_in_the_product": "H–O 2.45 Å, order 0.00", "reaction_enthalpy_at_298_K_kJ_mol": {"ωB97M-V": -119.3, "PW6B95-D3(BJ)": -132.8, "PBE0-D3(BJ)": -120.2, "r²SCAN-D4": -139.3, "range": "20.0 kJ/mol, 16% of their mean size", "signs": "agree"}, "of_which_zero_point_kJ_mol": 10.4, "reaction_entropy_at_298_K_J_mol_K": -230.6, "ωB97M-V_reaction_free_energy_at_1_bar_kJ_mol": {"100 °C": -33.4, "200 °C": -10.6, "300 °C": 12.1, "400 °C": 34.6}, "paths": [{"whole_spin": "singlet", "tries": 224, "path": "The lowest found. A lower one may exist.", "stages": [{"saddle_between": "the reactants' complex and the product, by descents on the potential, whose saddle is like this one", "imaginary_mode_cm-1": "1300i", "enthalpy_over_the_free_reactants_at_298_K_kJ_mol": {"ωB97M-V": 27.0, "PW6B95-D3(BJ)": 10.7, "PBE0-D3(BJ)": 17.6, "r²SCAN-D4": 4.8, "range": "22.2 kJ/mol, 148% of their mean size", "signs": "agree"}, "of_which_zero_point_kJ_mol": 0.7, "entropy_at_298_K_J_mol_K": -224.8, "parting": ["H–O 1.20 Å, order 0.42"], "forming": ["Mo–H 1.80 Å, order 0.45", "Mo–O 2.22 Å, order 0.32"], "charge_on_the_first_reactants_atoms_e": 0.23, "structure_Å": "Mo 0.00 0.00 0.00; C 0.19 1.01 -1.98; H -0.09 0.53 -2.91; C -0.68 1.79 -1.15; H -1.73 2.01 -1.34; C 0.09 2.29 -0.06; H -0.26 2.96 0.73; C 1.42 1.81 -0.24; H 2.24 1.96 0.46; C 1.51 1.02 -1.41; H 2.41 0.59 -1.84; C -2.02 -0.88 -0.32; H -2.89 -0.29 -0.61; C -1.65 -1.21 1.02; H -2.18 -0.95 1.93; C -0.50 -2.06 0.93; H 0.05 -2.45 1.78; C -0.14 -2.26 -0.43; H 0.64 -2.92 -0.80; C -1.09 -1.52 -1.20; H -1.13 -1.49 -2.29; O 2.91 -1.43 0.90; H 2.33 -1.27 0.14; Si 2.28 -0.84 2.29; O 1.05 0.15 1.94; H -0.07 0.49 1.73; O 1.80 -2.03 3.29; Si 2.41 -2.60 4.70; H 3.86 -2.91 4.57; H 1.67 -3.85 5.04; H 2.22 -1.61 5.79; O 3.46 -0.04 3.08; Si 4.83 0.70 2.56; H 5.32 1.58 3.66; H 4.55 1.53 1.36; H 5.87 -0.30 2.23"}]}, {"whole_spin": "triplet", "tries": 224, "path": "The lowest found. A lower one may exist.", "stages": [{"saddle_between": "the reactants' complex and the product, by descents in DFT", "imaginary_mode_cm-1": "732i", "enthalpy_over_the_free_reactants_at_298_K_kJ_mol": {"ωB97M-V": 75.5, "PW6B95-D3(BJ)": 65.1, "PBE0-D3(BJ)": 68.2, "r²SCAN-D4": 50.5, "range": "25.0 kJ/mol, 39% of their mean size", "signs": "agree"}, "of_which_zero_point_kJ_mol": -0.8, "entropy_at_298_K_J_mol_K": -206.8, "parting": ["H–O 1.60 Å, order 0.11"], "forming": ["Mo–H 1.69 Å, order 0.69", "Mo–O 2.83 Å, order 0.17"], "charge_on_the_first_reactants_atoms_e": 0.55, "spin_on_them": 1.87, "structure_Å": "Mo 0.00 0.00 0.00; C -0.73 -1.92 1.06; H -1.49 -2.57 0.62; C -1.00 -0.81 1.92; H -1.99 -0.52 2.26; C 0.26 -0.24 2.27; H 0.40 0.64 2.91; C 1.29 -0.98 1.63; H 2.36 -0.78 1.70; C 0.67 -2.02 0.88; H 1.19 -2.77 0.27; C -0.52 1.86 -1.25; H -1.45 2.42 -1.12; C -0.34 0.77 -2.16; H -1.12 0.33 -2.77; C 1.01 0.33 -2.06; H 1.46 -0.49 -2.61; C 1.67 1.15 -1.09; H 2.71 1.06 -0.78; C 0.73 2.10 -0.60; H 0.92 2.86 0.15; O -2.73 -0.04 -0.73; H -1.59 0.55 0.22; Si -3.75 -1.22 -0.50; O -3.96 -1.60 1.09; H -4.71 -2.19 1.28; O -5.23 -0.90 -1.15; Si -5.59 0.42 -2.05; H -5.48 1.67 -1.26; H -7.00 0.27 -2.50; H -4.72 0.52 -3.25; O -3.22 -2.62 -1.23; Si -2.16 -2.69 -2.47; H -2.47 -1.70 -3.54; H -0.77 -2.44 -2.01; H -2.21 -4.05 -3.06"}], "lowest_complexes_found": [{"what": "the reactants' complex", "enthalpy_over_the_free_reactants_at_298_K_kJ_mol": {"ωB97M-V": -41.2, "PW6B95-D3(BJ)": -43.8, "PBE0-D3(BJ)": -44.3, "r²SCAN-D4": -41.9, "range": "3.1 kJ/mol, 7% of their mean size", "signs": "agree"}, "entropy_at_298_K_J_mol_K": -178.7, "parting": ["H–O 0.97 Å, order 0.88"], "forming": ["Mo–H 2.67 Å, order 0.05", "Mo–O 3.62 Å, order 0.00"], "charge_on_the_first_reactants_atoms_e": 0.09, "spin_on_them": 1.96}]}], "rates": {"whole_spin": "singlet", "°C": [100, 200, 300, 400], "log10_rate_constant_cm3_per_molecule_and_s": {"ωB97M-V": [-21.5, -20.7, -20.1, -19.7], "PW6B95-D3(BJ)": [-19.3, -18.9, -18.7, -18.5], "PBE0-D3(BJ)": [-20.2, -19.7, -19.3, -19.0], "r²SCAN-D4": [-18.5, -18.3, -18.2, -18.0], "range": [3.0, 2.4, 1.9, 1.7]}, "ωB97M-V_log10_chance_per_collision": [-11.8, -11.1, -10.6, -10.2], "ωB97M-V_limited_at_300_°C_by": "a saddle", "ωB97M-V_tunnelling_factor_at_the_highest_saddle": [3.1, 2.0, 1.6, 1.4]}, "doubts": ["Some of these results are doubtful; see the notes after them."], "notes_on_the_results": {"doubts": ["The rate is the singlet path's, which the reactants in their lowest spins can reach only by a change of spin. That crossing wasn't calculated, and can make it far slower.", "The triplet path, which the reactants enter with no crossing, gives a log10 rate constant of -23.7 at 300 °C in ωB97M-V, which is what would remain if they never crossed on the way in."]}, "run_times": ["search over shapes, conformers and spins, with the learned potential OrbMol-v2, 2 runs (15 to 21 atoms): 82 to 271 s each on 4 vCPUs (AMD EPYC).", "ωB97X-D3(BJ) relaxations and vibrations, and single points in four functionals, in PySCF, 2 runs (15 to 21 atoms): 1,181 to 5,452 s each on 8 vCPUs (AMD EPYC).", "search over shapes, conformers and spins, with the learned potential OrbMol-v2 (36 atoms): 539 s on 16 vCPUs (AMD EPYC).", "ωB97X-D3(BJ) relaxations and vibrations, and single points in four functionals, in PySCF (36 atoms): 11,260 s on 32 vCPUs (Intel Xeon).", "search for a reaction's path, with the learned potential OrbMol-v2, 4 runs (36 atoms): 1,927 to 2,647 s each on 16 vCPUs (AMD EPYC).", "ωB97X-D3(BJ) saddle search and vibrations, and single points in four functionals, in PySCF, 2 runs (36 atoms): 5,572 to 35,144 s each on 32 vCPUs (AMD EPYC).", "ωB97X-D3(BJ) relaxation of a complex, its vibrations, and single points in four functionals, in PySCF (36 atoms): 16,893 s on 32 vCPUs (AMD EPYC)."]}